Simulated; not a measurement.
{"formula": "Zn2In3", "space_group": "P6_3/mmc", "property": "plasma frequency and Fermi velocity", "method": {"name": "r²SCAN", "program": "The DFT code and BoltzTraP2 26.3.1", "known_error": "In our tests on 28 metals, its plasma frequencies missed the measured ones by 13% in the median and were mostly too high, most of all in the magnets Fe and FeSn, at 1.7 and 2.6 times the measured."}, "notes": ["BoltzTraP2 interpolated the bands from 510 irreducible k-points. The sums over the Fermi surface are at 300 K, without spin–orbit coupling. The plasma frequency is Drude's, unscreened. All electrons are taken to have one mean free path λ, which isn't calculated. Correlations that make electrons heavier are left out."], "structure": {"cell": {"a": 4.495, "c": 12.833}, "sites": [["Zn", "4f", "1/3", "2/3", 0.1505], ["In", "2b", 0, 0, 0.25], ["In", "4f", "1/3", "2/3", 0.5697]], "relaxed_in": "r²SCAN", "starting_structure": "a guess, made by putting other elements into another crystal's structure, and relaxing or resizing it with learned potentials"}, "values": {"plasma_frequency_eV": 6.63, "rms_fermi_velocity_1e5_m_per_s": 10.8, "resistivity_times_mean_free_path_1e-16_ohm_m2": 12.7, "lowest_plasma_frequency_eV": 6.46, "highest_plasma_frequency_eV": 6.71, "resistivity_times_mean_free_path_along_best_axis_1e-16_ohm_m2": 12.4, "resistivity_times_mean_free_path_along_worst_axis_1e-16_ohm_m2": 13.3}, "ground_state": {"method": "r²SCAN", "program": "dft", "energy_above_hull_meV_per_atom": 15, "magnetic_order": "none"}, "notes_on_the_results": {"notes": ["The plasma frequency is 6.71 eV in the ab plane and 6.46 along c, with a root mean square of 6.63. On their own k-mesh, these sums have 0.32 states per eV and atom at the Fermi level.", "The resistivity times λ is 12.4 × 10⁻¹⁶ Ω m² in the ab plane and 13.3 along c, with a harmonic mean of 12.7."]}, "run_times": {"this_property": ["r²SCAN single point with band energies, 2 runs (10 atoms, 243 k-points): 13 s (bands at 48 k-points) and 20 s (bands at 81 k-points) on 4 vCPUs (AMD EPYC).", "r²SCAN single point with band energies, 5 runs (10 atoms, 243 k-points): from 8 s (bands at 240 k-points) to 15 s (bands at 320 k-points) on 16 vCPUs (AMD EPYC), summing to 67 s.", "BoltzTraP2, band interpolation and Boltzmann transport, 4 runs (10 atoms, 10 bands): from 14 s (48 irreducible k-points) to 18 s (240 irreducible k-points) on 4 vCPUs (AMD EPYC), summing to 63 s.", "Together these used 24 vCPU-minutes."]}}